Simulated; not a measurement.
{"material": "P6₃/mmc NiAs(10-10) on P6₃/mmc GaSe(0001)", "family": "metals on semiconductors and insulators", "design": {"substrate": "GaSe P6_3/mmc", "film": "NiAs", "fit": 1}, "method": "One abrupt interface between two stoichiometric slabs in vacuum, at 0 K, with the film strained to the substrate. Indices are on the axes of each space group's standard setting. Each crystal was relaxed beforehand in r²SCAN+rVV10 in VASP. The learned potential PET-MAD ranked its faces and endings, and with D3 chose the arrangement, and but for magnetic metals and some other magnets set the film's thinning and inner displacements and each slab's far face, which DFT holds as they are. r²SCAN+rVV10 in our DFT code (PAW, 480 eV, dipole correction) relaxed up to 6 Å on each side of the interface, and the same atoms of each slab alone, for up to three pairs of endings. The values are those of the pair with the highest work of separation less the cost of its two cuts, which is the potential's less what the bare slabs gain in DFT. Band edges are those of the unstrained bulk crystals in HSE06, plus any spin–orbit shift from r²SCAN in VASP, lined up by the atoms' potentials in each slab's middle, and followed to the interface along any field there.", "check_against_measurements": {"summary": "The barriers were compared with published measurements on 249 pairs, whatever face was measured and with a pair's two barriers related by its measured gap, and were 0.45 eV off for electrons and 0.53 for holes (root mean square), with the largest misses on wide gaps. Their differences between two substrates under one metal beat predicting none, though for electrons only narrowly without the gaps of over 5 eV, but those between two metals on one substrate didn't: they were 0.44 eV off against 0.38, though 70% of those measured at 0.2 eV or more had the right sign. The works were compared with those of 62 pairs, mostly from liquid drops on ceramics or glass and then raised by 28% (the median by which the solid metals' calculated surface energies exceed their liquids' measured surface tensions), and were 0.76 J/m² too high on average, most of all on nitrides, SiC and diamond, and their differences were worse than predicting none (1.04 against 0.54 J/m²). The dipole is unchecked. Where two metals' barriers were calculated to differ by 0.65 eV or more, the measured difference was typically a third of that, so a ranking of metals is the calculation's, and may not hold in real contacts. The 25 electron barriers that were calculated at 0.6 eV or less, with 1.5 eV or more for holes, were 0.5 eV too low on average. About a fifth of the library was added after this comparison: most of its magnets, ordered alloys and semimetals, every crystal of over 24 atoms, and those with Pr, Nd or a noble gas. Eleven electron barriers with those metals, seven of them Cr's, were then 0.77 eV off, or 0.43 without Cr on BN, which was 2.2 eV too low. Three more were stopped unfinished.", "properties": {"electron barrier": {"bar": "missed, with an error in a change of substrate of 0.63 eV, against a bar of 0.40 and 1.31 for predicting no change", "least_change_taken_as_resolved": "0.65 eV"}, "hole barrier": {"bar": "missed, with an error in a change of substrate of 0.80 eV, against a bar of 0.40 and 1.71 for predicting no change", "least_change_taken_as_resolved": "0.8 eV"}}, "failed": {"a barrier's change between two metals on one substrate": "an error of 0.44 eV, against a bar of 0.40 and 0.38 for predicting no change", "work of separation": "an error in a change of 1.04 J/m², against a bar of 0.45 and 0.54 for predicting no change"}}, "known_limit": "Against measurements of liquid metals on crystals with a gap, this method's works of separation did worse than predicting no change. They are those of ideal, clean faces, and can be many times the measured ones, above all on diamond, SiC and nitrides.", "warnings": ["Nothing tests how far the two crystals would react in time, or whether this interface could be grown. Other faces, endings or oxygen contents can give very different values."], "substrate": {"formula": "GaSe", "space_group": "P6_3/mmc", "lattice_lengths_A": [3.757, 3.757, 16.024], "face": "(0001)", "cells_in_the_ending": 1, "outer_planes_before_relaxing": "Se, Ga at 1.2 Å", "on_the_relaxed_bare_face": "each element's outermost atom lies at a depth of 0.0 Å for Se and 1.2 Å for Ga", "hse06_gap_eV": 1.79, "r2scan_rvv10_gap_without_spin_orbit_coupling_eV": 1.41, "spin_orbit_coupling_included": true, "bare_ionisation_energy_eV": 5.44, "bare_electron_affinity_eV": 3.64}, "film": {"formula": "NiAs", "space_group": "P6_3/mmc", "lattice_lengths_A": [3.593, 3.593, 4.999], "face": "(10-10)", "cells_in_the_ending": 1, "outer_planes_before_relaxing": "As, Ni₂ at 1.0 Å, As at 2.1 Å", "on_the_relaxed_bare_face": "each element's outermost atom lies at a depth of 0.0 Å for As and 1.0 Å for Ni", "note": "The lattice lengths are the unstrained crystal's, and the bare levels the strained film's.", "bare_work_function_eV": 5.02}, "fit": "4 cells of NiAs(10-10) on 6 of GaSe(0001), with [1-210] along [11-20], in 73.4 Å² and 136 atoms; the film is strained by +4.6% and −2.4% in the plane and −0.9% along its normal", "values": {"electron_barrier_eV": 1.1, "hole_barrier_eV": 0.69, "work_of_separation_J_per_m2": 0.28, "shortest_distance_across_A": 3.2, "interface_dipole_eV": 0.28}, "standard_errors": {}, "definitions": {"electron_barrier_eV": "The substrate's conduction edge less the Fermi level.", "hole_barrier_eV": "The Fermi level less the substrate's valence edge.", "work_of_separation_J_per_m2": "The energy to part the interface into two relaxed slabs, with the film still strained.", "shortest_distance_across_A": "The shortest distance between an atom of the substrate and one of the film.", "interface_dipole_eV": "How far joining raises the film's levels against the substrate's, from where a common vacuum level puts them."}, "search": ["the learned potential PET-MAD, with D3's dispersion, relaxed 32 placings, and has a work of separation of 0.32 J/m² for this one", "GaSe ends, before relaxing and in one cell of its face, in Se, Ga at 1.2 Å", "NiAs ends, before relaxing and in one cell of its face, in As, Ni₂ at 1.0 Å, As at 2.1 Å"], "other_endings": [], "bonding": "shortest distance across 3.20 Å (As–Se, the film's atom first); contacts within 1.17 times their covalent radii and 0.7 Å of both atoms' shortest: none", "structure": {"cell_A": [[3.757, 0.0, 0.0], [0.0, 19.525, 0.0], [0.0, 0.0, 48.0]], "symbols": "Se Ga Ga Se Se Ga Ga Se Se Ga Ga Se Se Ga Ga Se Se Ga Ga Se Se Ga Ga Se Se Ga Ga Se Se Ga Ga Se Se Ga Ga Se Se Ga Ga Se Se Ga Ga Se Se Ga Ga Se Se Ga Ga Se Se Ga Ga Se Se Ga Ga Se Se Ga Ga Se Se Ga Ga Se Se Ga Ga Se As Ni Ni As As Ni Ni As As Ni Ni As As Ni Ni As As Ni Ni As As Ni Ni As As Ni Ni As As Ni Ni As As Ni Ni As As Ni Ni As As Ni Ni As As Ni Ni As As Ni Ni As As Ni Ni As As Ni Ni As As Ni Ni As", "substrate_atoms": 72, "positions_from_the_learned_potential_A": [[3.76, 2.17, 6.64], [1.88, 1.09, 7.8], [1.88, 1.08, 10.25], [3.76, 2.17, 11.41], [1.88, 1.08, 14.67], [3.76, 2.17, 15.83], [3.76, 2.17, 18.26], [1.88, 1.08, 19.42], [3.76, 2.17, 22.68], [1.88, 1.08, 23.85], [1.88, 1.07, 26.3], [0.0, 2.17, 27.46], [1.88, 5.43, 6.64], [3.76, 4.34, 7.8], [0.0, 4.34, 10.25], [1.88, 5.42, 11.41], [3.76, 4.34, 14.67], [1.88, 5.42, 15.83], [1.88, 5.42, 18.26], [3.76, 4.34, 19.42], [1.88, 5.42, 22.68], [3.76, 4.33, 23.82], [0.01, 4.3, 26.25], [1.88, 5.41, 27.38], [3.76, 8.68, 6.64], [1.88, 7.6, 7.8], [1.88, 7.59, 10.25], [3.76, 8.68, 11.41], [1.88, 7.59, 14.67], [3.76, 8.68, 15.83], [3.76, 8.68, 18.26], [1.88, 7.59, 19.42], [3.76, 8.68, 22.68], [1.88, 7.6, 23.84], [1.88, 7.62, 26.28], [0.0, 8.67, 27.48], [1.88, 11.94, 6.64], [3.76, 10.85, 7.8], [0.0, 10.85, 10.25], [1.88, 11.93, 11.41], [3.76, 10.85, 14.67], [1.88, 11.93, 15.83], [1.88, 11.93, 18.26], [3.76, 10.85, 19.42], [1.88, 11.93, 22.68], [3.76, 10.85, 23.84], [0.0, 10.84, 26.29], [1.88, 11.95, 27.43], [3.76, 15.19, 6.64], [1.88, 14.1, 7.8], [1.88, 14.1, 10.25], [3.76, 15.19, 11.41], [1.88, 14.1, 14.67], [3.76, 15.19, 15.83], [3.76, 15.19, 18.26], [1.88, 14.1, 19.42], [3.76, 15.19, 22.68], [1.88, 14.1, 23.82], [1.88, 14.11, 26.25], [0.0, 15.17, 27.43], [1.88, 18.44, 6.64], [3.76, 17.36, 7.8], [0.0, 17.35, 10.25], [1.88, 18.44, 11.41], [0.0, 17.36, 14.67], [1.88, 18.44, 15.83], [1.88, 18.44, 18.26], [0.0, 17.36, 19.42], [1.88, 18.44, 22.68], [3.76, 17.36, 23.84], [0.0, 17.35, 26.28], [1.88, 18.42, 27.46], [3.73, 13.04, 41.36], [1.86, 14.23, 40.36], [1.86, 11.85, 40.36], [3.73, 10.6, 39.62], [1.86, 13.04, 38.36], [3.73, 14.27, 37.43], [3.74, 11.82, 37.43], [1.86, 10.6, 36.45], [3.74, 13.04, 35.36], [1.84, 14.26, 34.38], [1.87, 11.83, 34.38], [3.74, 10.61, 33.45], [1.84, 13.04, 32.19], [3.72, 14.29, 31.44], [3.72, 11.79, 31.43], [1.85, 10.58, 30.45], [3.73, 8.16, 41.36], [1.86, 9.35, 40.36], [1.86, 6.97, 40.36], [3.73, 5.72, 39.62], [1.86, 8.16, 38.36], [3.73, 9.39, 37.43], [3.74, 6.94, 37.43], [1.86, 5.72, 36.45], [3.74, 8.16, 35.36], [1.85, 9.38, 34.39], [1.86, 6.95, 34.39], [3.74, 5.72, 33.46], [1.86, 8.18, 32.22], [3.74, 9.4, 31.44], [3.74, 6.92, 31.45], [1.85, 5.74, 30.49], [3.73, 3.28, 41.36], [1.86, 4.47, 40.36], [1.86, 2.09, 40.36], [3.73, 0.84, 39.62], [1.86, 3.28, 38.36], [3.73, 4.51, 37.43], [3.74, 2.06, 37.43], [1.86, 0.84, 36.45], [3.74, 3.28, 35.36], [1.85, 4.5, 34.38], [1.86, 2.07, 34.38], [3.74, 0.84, 33.45], [1.85, 3.27, 32.2], [3.73, 4.53, 31.45], [3.73, 2.04, 31.44], [1.85, 0.84, 30.44], [3.73, 17.92, 41.36], [1.86, 19.12, 40.36], [1.86, 16.73, 40.36], [3.73, 15.49, 39.62], [1.86, 17.93, 38.36], [3.73, 19.15, 37.43], [3.74, 16.7, 37.43], [1.86, 15.49, 36.45], [3.74, 17.93, 35.36], [1.86, 19.14, 34.38], [1.86, 16.71, 34.38], [3.73, 15.48, 33.45], [1.86, 17.93, 32.19], [3.73, 19.17, 31.43], [3.74, 16.68, 31.44], [1.85, 15.51, 30.43]], "relaxed_positions_A": [[3.76, 2.17, 6.64], [1.88, 1.09, 7.8], [1.88, 1.08, 10.25], [3.76, 2.17, 11.41], [1.88, 1.08, 14.67], [3.76, 2.17, 15.83], [3.76, 2.17, 18.26], [1.88, 1.08, 19.42], [3.76, 2.17, 22.68], [1.88, 1.08, 23.84], [1.88, 1.07, 26.28], [0.0, 2.17, 27.44], [1.88, 5.43, 6.64], [3.76, 4.34, 7.8], [0.0, 4.34, 10.25], [1.88, 5.42, 11.41], [3.76, 4.34, 14.67], [1.88, 5.42, 15.83], [1.88, 5.42, 18.26], [3.76, 4.34, 19.42], [1.88, 5.42, 22.68], [3.76, 4.33, 23.81], [0.0, 4.3, 26.22], [1.88, 5.41, 27.34], [3.76, 8.68, 6.64], [1.88, 7.6, 7.8], [1.88, 7.59, 10.25], [3.76, 8.68, 11.41], [1.88, 7.59, 14.67], [3.76, 8.68, 15.83], [3.76, 8.68, 18.26], [1.88, 7.59, 19.42], [3.76, 8.68, 22.68], [1.88, 7.6, 23.83], [1.88, 7.62, 26.26], [0.0, 8.67, 27.46], [1.88, 11.94, 6.64], [3.76, 10.85, 7.8], [0.0, 10.85, 10.25], [1.88, 11.93, 11.41], [3.76, 10.85, 14.67], [1.88, 11.93, 15.83], [1.88, 11.93, 18.26], [3.76, 10.85, 19.42], [1.88, 11.93, 22.68], [3.76, 10.85, 23.84], [0.0, 10.84, 26.28], [1.88, 11.96, 27.41], [3.76, 15.19, 6.64], [1.88, 14.1, 7.8], [1.88, 14.1, 10.25], [3.76, 15.19, 11.41], [1.88, 14.1, 14.67], [3.76, 15.19, 15.83], [3.76, 15.19, 18.26], [1.88, 14.1, 19.42], [3.76, 15.19, 22.68], [1.88, 14.1, 23.82], [1.88, 14.12, 26.24], [-0.0, 15.18, 27.41], [1.88, 18.44, 6.64], [3.76, 17.36, 7.8], [0.0, 17.35, 10.25], [1.88, 18.44, 11.41], [0.0, 17.36, 14.67], [1.88, 18.44, 15.83], [1.88, 18.44, 18.26], [0.0, 17.36, 19.42], [1.88, 18.44, 22.68], [3.76, 17.36, 23.84], [0.0, 17.36, 26.27], [1.88, 18.42, 27.44], [3.73, 13.05, 41.43], [1.85, 14.24, 40.44], [1.85, 11.85, 40.44], [3.73, 10.61, 39.69], [1.85, 13.05, 38.43], [3.73, 14.27, 37.5], [3.74, 11.82, 37.5], [1.85, 10.61, 36.52], [3.73, 13.05, 35.43], [1.85, 14.26, 34.45], [1.85, 11.84, 34.46], [3.73, 10.61, 33.52], [1.85, 13.05, 32.23], [3.73, 14.29, 31.48], [3.73, 11.8, 31.48], [1.85, 10.57, 30.49], [3.73, 8.16, 41.43], [1.85, 9.36, 40.44], [1.85, 6.97, 40.44], [3.73, 5.73, 39.69], [1.85, 8.17, 38.43], [3.73, 9.39, 37.5], [3.74, 6.94, 37.5], [1.85, 5.73, 36.52], [3.73, 8.17, 35.43], [1.85, 9.38, 34.46], [1.85, 6.96, 34.47], [3.73, 5.72, 33.54], [1.85, 8.17, 32.26], [3.73, 9.41, 31.5], [3.73, 6.93, 31.52], [1.85, 5.75, 30.53], [3.73, 3.28, 41.43], [1.85, 4.48, 40.44], [1.85, 2.09, 40.44], [3.73, 0.85, 39.69], [1.85, 3.29, 38.43], [3.73, 4.51, 37.5], [3.74, 2.06, 37.5], [1.85, 0.85, 36.52], [3.73, 3.29, 35.43], [1.85, 4.5, 34.47], [1.85, 2.07, 34.45], [3.73, 0.84, 33.51], [1.85, 3.28, 32.25], [3.73, 4.53, 31.51], [3.73, 2.04, 31.49], [1.85, 0.84, 30.48], [3.73, 17.93, 41.43], [1.85, 19.12, 40.44], [1.85, 16.74, 40.44], [3.73, 15.49, 39.69], [1.85, 17.93, 38.43], [3.73, 19.16, 37.5], [3.74, 16.7, 37.5], [1.85, 15.49, 36.52], [3.73, 17.93, 35.43], [1.85, 19.14, 34.46], [1.85, 16.72, 34.46], [3.73, 15.49, 33.51], [1.86, 17.93, 32.24], [3.73, 19.17, 31.48], [3.73, 16.69, 31.48], [1.86, 15.51, 30.47]], "largest_force_eV_per_A": 0.013}, "run_times": ["structure search with the learned potential PET-MAD and D3 (136 atoms): 218 s on 16 vCPUs (AMD EPYC).", "r²SCAN+rVV10 potentials and edges of a bulk crystal in our DFT code (8 atoms): 7 s on 16 vCPUs (Intel Xeon).", "HSE06 band edges of a bulk crystal in our DFT code (8 atoms): 7 s on 16 vCPUs (AMD EPYC).", "r²SCAN+rVV10 relaxation of a slab in our DFT code, 3 runs (64 to 136 atoms): 142 to 698 s each on 16 vCPUs (AMD EPYC, Intel Xeon).", "r²SCAN+rVV10 single point of a slab in our DFT code, 3 runs (64 to 136 atoms): 91 to 514 s each on 16 vCPUs (AMD EPYC)."]}